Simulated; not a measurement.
{"series": "Selective deposition: each precursor on a layer of SiMe₃Cl [chlorotrimethylsilane] on bare Ru(0001)", "what_changes": "the precursor", "about": "These values are gathered from the members' own records, and the series may have further members that aren't given here. A pair of members is compared in the methods that have both. The methods disagree on it if two put it in opposite orders, each by more than any stated margin, and it's otherwise too close to tell if one is within that margin. Signs are counted likewise. A percentage is null where the mean size is within the margin. Agreement between methods doesn't show that they're right.", "quantities": [{"quantity": "the whole precursor's adsorption energy on the layer with one molecule missing, in eV", "methods_and_checks": ["Plane-wave PAW DFT on slabs in the DFT code. Learned potentials proposed the structures, r²SCAN+rVV10 converged them, and any other method is a single point on those. Energies have no zero-point terms. Each member has the fastest of its searched reactions, by transition-state theory at 250 °C and 10 Pa, so the sort can change along the series. A product can fall back until its by-product leaves, or until a further step uses it up, which is assumed to take a second. An H atom that splits off an arriving molecule on a metal is assumed not to return. The layer is one packing in a small periodic cell, on an ideal slab, and a missing molecule repeats in every cell. A real layer has a range of gaps, and boundaries and dirt, and can spread aside to make room. A co-reactant can also change it, as by hydrolysing a silane's remaining ligands. So these numbers don't say whether a real film grows. No barrier in a layer has been checked against a measurement. Forty cases on layers were searched again, from another seed and with twice the effort. In r²SCAN+rVV10, 76 bound states moved by 0.06 eV on average (5% of the binding), and three were lower by 0.2 to 0.9 eV. 126 reactions' tops moved by 0.15 eV (13% of their mean distance from the gas's level): 12 were lower by 0.2 to 1.3 eV, and 14 higher by 0.2 to 1.0. So the fastest rate at 250 °C moved over a hundredfold on 17 of 75 faces. Both searches share their potentials and their rules for sites, and can miss the same path. These are calculated steps on ideal slabs, and no forecast of whether or where a film grows, even where the methods agree. A rule that we built on such steps called 22 of 50 published cases of selective deposition rightly (44%), where always saying “no selectivity” gets 25."], "members": [{"member": "Hf(NMe₂)₄ [tetrakis(dimethylamido)hafnium]", "r²SCAN+rVV10": -2.63, "rev-vdW-DF2": -1.95, "optB88-vdW": -2.05}, {"member": "Ru(EtCp)₂ [bis(ethylcyclopentadienyl)ruthenium]", "note": "The full layer's own pose binds less well without the missing molecule.", "r²SCAN+rVV10": -0.49, "rev-vdW-DF2": -0.29, "optB88-vdW": -0.65}], "agreement": {"margin": 0.1, "all methods": {"on_each_member's_sign": {"agree": 2, "disagree": 0}, "on_each_pair's_order": {"agree": 1, "disagree": 0}}, "rev-vdW-DF2 against r²SCAN+rVV10": {"on_each_member's_sign": {"agree": 2, "disagree": 0}, "on_each_pair's_order": {"agree": 1, "disagree": 0}, "mean_difference": 0.44, "mean_absolute_difference_as_percent_of_the_mean_size": 28.2, "mean_absolute_difference_in_changes_between_members_as_percent_of_their_mean_size": 22.4}, "optB88-vdW against r²SCAN+rVV10": {"on_each_member's_sign": {"agree": 2, "disagree": 0}, "on_each_pair's_order": {"agree": 1, "disagree": 0}, "mean_difference": 0.21, "mean_absolute_difference_as_percent_of_the_mean_size": 23.7, "mean_absolute_difference_in_changes_between_members_as_percent_of_their_mean_size": 34.6}}}, {"quantity": "the energy of the fastest reaction's top on the layer with one molecule missing, from the reactants, in eV", "methods_and_checks": ["Plane-wave PAW DFT on slabs in the DFT code. Learned potentials proposed the structures, r²SCAN+rVV10 converged them, and any other method is a single point on those. Energies have no zero-point terms. Each member has the fastest of its searched reactions, by transition-state theory at 250 °C and 10 Pa, so the sort can change along the series. A product can fall back until its by-product leaves, or until a further step uses it up, which is assumed to take a second. An H atom that splits off an arriving molecule on a metal is assumed not to return. The layer is one packing in a small periodic cell, on an ideal slab, and a missing molecule repeats in every cell. A real layer has a range of gaps, and boundaries and dirt, and can spread aside to make room. A co-reactant can also change it, as by hydrolysing a silane's remaining ligands. So these numbers don't say whether a real film grows. No barrier in a layer has been checked against a measurement. Forty cases on layers were searched again, from another seed and with twice the effort. In r²SCAN+rVV10, 76 bound states moved by 0.06 eV on average (5% of the binding), and three were lower by 0.2 to 0.9 eV. 126 reactions' tops moved by 0.15 eV (13% of their mean distance from the gas's level): 12 were lower by 0.2 to 1.3 eV, and 14 higher by 0.2 to 1.0. So the fastest rate at 250 °C moved over a hundredfold on 17 of 75 faces. Both searches share their potentials and their rules for sites, and can miss the same path. These are calculated steps on ideal slabs, and no forecast of whether or where a film grows, even where the methods agree. A rule that we built on such steps called 22 of 50 published cases of selective deposition rightly (44%), where always saying “no selectivity” gets 25."], "members": [{"member": "Hf(NMe₂)₄ [tetrakis(dimethylamido)hafnium]", "note": "Hf(NMe₂)₄ → C₈H₂₃HfN₄* + H*, by C–H scission. Somewhere on its path inhibitors have moved across the face, with no barrier calculated for that.", "r²SCAN+rVV10": -2.14, "rev-vdW-DF2": -1.39, "optB88-vdW": -1.3}, {"member": "Ru(EtCp)₂ [bis(ethylcyclopentadienyl)ruthenium]", "note": "Ru(EtCp)₂ → C₁₄H₁₇Ru* + H*, by C–H scission. Somewhere on its path inhibitors have moved across the face, with no barrier calculated for that. Somewhere on its path other bonds changed too, or an inhibitor was pushed up.", "r²SCAN+rVV10": -0.19, "rev-vdW-DF2": 0.02, "optB88-vdW": -0.24}], "agreement": {"margin": 0.1, "all methods": {"on_each_member's_sign": {"agree": 1, "disagree": 0, "too_close_to_tell": 1}, "on_each_pair's_order": {"agree": 1, "disagree": 0}}, "rev-vdW-DF2 against r²SCAN+rVV10": {"on_each_member's_sign": {"agree": 1, "disagree": 0, "too_close_to_tell": 1}, "on_each_pair's_order": {"agree": 1, "disagree": 0}, "mean_difference": 0.48, "mean_absolute_difference_as_percent_of_the_mean_size": 41.2, "mean_absolute_difference_in_changes_between_members_as_percent_of_their_mean_size": 27.7}, "optB88-vdW against r²SCAN+rVV10": {"on_each_member's_sign": {"agree": 2, "disagree": 0}, "on_each_pair's_order": {"agree": 1, "disagree": 0}, "mean_difference": 0.395, "mean_absolute_difference_as_percent_of_the_mean_size": 38.2, "mean_absolute_difference_in_changes_between_members_as_percent_of_their_mean_size": 45.6}}}]}